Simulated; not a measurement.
{"material": "Fd-3m ZrMo₂(111) on Pnma SnSe(100)", "family": "metals on semiconductors and insulators", "design": {"substrate": "SnSe", "film": "ZrMo2", "fit": 1}, "method": "One abrupt interface between two stoichiometric slabs in vacuum, at 0 K, with the film strained to the substrate. Indices are on the axes of each space group's standard setting. Each crystal was relaxed beforehand in r²SCAN+rVV10 in VASP. The learned potential PET-MAD ranked its faces and endings, and with D3 chose the arrangement, and but for magnetic metals and some other magnets set the film's thinning and inner displacements and each slab's far face, which DFT holds as they are. r²SCAN+rVV10 in our DFT code (PAW, 480 eV, dipole correction) relaxed up to 6 Å on each side of the interface, and the same atoms of each slab alone, for up to three pairs of endings. The values are those of the pair with the highest work of separation less the cost of its two cuts, which is the potential's less what the bare slabs gain in DFT. Band edges are those of the unstrained bulk crystals in HSE06, plus any spin–orbit shift from r²SCAN in VASP, lined up by the atoms' potentials in each slab's middle, and followed to the interface along any field there.", "check_against_measurements": {"summary": "The barriers were compared with published measurements on 249 pairs, whatever face was measured and with a pair's two barriers related by its measured gap, and were 0.45 eV off for electrons and 0.53 for holes (root mean square), with the largest misses on wide gaps. Their differences between two substrates under one metal beat predicting none, though for electrons only narrowly without the gaps of over 5 eV, but those between two metals on one substrate didn't: they were 0.44 eV off against 0.38, though 70% of those measured at 0.2 eV or more had the right sign. The works were compared with those of 62 pairs, mostly from liquid drops on ceramics or glass and then raised by 28% (the median by which the solid metals' calculated surface energies exceed their liquids' measured surface tensions), and were 0.76 J/m² too high on average, most of all on nitrides, SiC and diamond, and their differences were worse than predicting none (1.04 against 0.54 J/m²). The dipole is unchecked. Where two metals' barriers were calculated to differ by 0.65 eV or more, the measured difference was typically a third of that, so a ranking of metals is the calculation's, and may not hold in real contacts. The 25 electron barriers that were calculated at 0.6 eV or less, with 1.5 eV or more for holes, were 0.5 eV too low on average. About a fifth of the library was added after this comparison: most of its magnets, ordered alloys and semimetals, every crystal of over 24 atoms, and those with Pr, Nd or a noble gas. Eleven electron barriers with those metals, seven of them Cr's, were then 0.77 eV off, or 0.43 without Cr on BN, which was 2.2 eV too low. Three more were stopped unfinished.", "properties": {"electron barrier": {"bar": "missed, with an error in a change of substrate of 0.63 eV, against a bar of 0.40 and 1.31 for predicting no change", "least_change_taken_as_resolved": "0.65 eV"}, "hole barrier": {"bar": "missed, with an error in a change of substrate of 0.80 eV, against a bar of 0.40 and 1.71 for predicting no change", "least_change_taken_as_resolved": "0.8 eV"}}, "failed": {"a barrier's change between two metals on one substrate": "an error of 0.44 eV, against a bar of 0.40 and 0.38 for predicting no change", "work of separation": "an error in a change of 1.04 J/m², against a bar of 0.45 and 0.54 for predicting no change"}}, "known_limit": "Against measurements of liquid metals on crystals with a gap, this method's works of separation did worse than predicting no change. They are those of ideal, clean faces, and can be many times the measured ones, above all on diamond, SiC and nitrides.", "warnings": ["Nothing tests how far the two crystals would react in time, or whether this interface could be grown. Other faces, endings or oxygen contents can give very different values."], "caution": "Some of these results are doubtful; see the notes after them.", "substrate": {"formula": "SnSe", "space_group": "Pnma", "lattice_lengths_A": [11.486, 4.112, 4.608], "face": "(100)", "cells_in_the_ending": 1, "outer_planes_before_relaxing": "Sn, Se at 0.3 Å, Se at 2.7 Å", "on_the_relaxed_bare_face": "each element's outermost atom lies at a depth of 0.0 Å for Sn and 0.3 Å for Se", "hse06_gap_eV": 0.98, "r2scan_rvv10_gap_without_spin_orbit_coupling_eV": 0.84, "spin_orbit_coupling_included": true, "bare_ionisation_energy_eV": 4.73, "bare_electron_affinity_eV": 3.75}, "film": {"formula": "ZrMo2", "space_group": "Fd-3m", "lattice_lengths_A": [7.587, 7.587, 7.587], "face": "(111)", "cells_in_the_ending": 1, "outer_planes_before_relaxing": "Mo₃, Zr at 1.6 Å, Mo at 2.2 Å, Zr at 2.7 Å", "on_the_relaxed_bare_face": "each element's outermost atom lies at a depth of 0.0 Å for Mo and 1.5 Å for Zr", "note": "The lattice lengths are the unstrained crystal's, and the bare levels the strained film's.", "bare_work_function_eV": 4.67}, "fit": "3 cells of ZrMo₂(111) on 4 of SnSe(100), with [11-2] along [001], in 75.8 Å² and 118 atoms; the film is strained by +2.2% and −0.8% in the plane and −0.7% along its normal", "values": {"electron_barrier_eV": 0.04, "hole_barrier_eV": 0.94, "work_of_separation_J_per_m2": 2.75, "shortest_distance_across_A": 2.51, "interface_dipole_eV": 0.89}, "standard_errors": {"electron_barrier_eV": 0.2, "hole_barrier_eV": 0.2, "interface_dipole_eV": 0.2}, "definitions": {"electron_barrier_eV": "The substrate's conduction edge less the Fermi level.", "hole_barrier_eV": "The Fermi level less the substrate's valence edge.", "work_of_separation_J_per_m2": "The energy to part the interface into two relaxed slabs, with the film still strained.", "shortest_distance_across_A": "The shortest distance between an atom of the substrate and one of the film.", "interface_dipole_eV": "How far joining raises the film's levels against the substrate's, from where a common vacuum level puts them.", "standard_errors": "Rough allowances for tied endings, a field in a slab, charge in r²SCAN's bands or a semimetal's gap on the k-mesh. They aren't statistical, and leave out the method's own error."}, "search": ["the learned potential PET-MAD, with D3's dispersion, relaxed 48 placings of 3 pairs of endings, and has a work of separation of 2.97 J/m² for this one", "SnSe ends, before relaxing and in one cell of its face, in Sn, Se at 0.3 Å, Se at 2.7 Å", "ZrMo₂ ends, before relaxing and in one cell of its face, in Mo₃, Zr at 1.6 Å, Mo at 2.2 Å, Zr at 2.7 Å"], "other_endings": ["in the same DFT with ZrMo₂ ending in Zr, Mo at 0.5 Å, Zr at 1.1 Å, Mo₃ at 2.7 Å, which ranks 0.34 J/m² behind: electron barrier 0.46 eV, hole barrier 0.53 eV, dipole −0.76 eV and work of separation 2.47 J/m², with a bare work function of 3.45 eV for ZrMo₂ and Mo–Se nearest across (its joined cell's furthest atom, of Se, moved 2.27 Å; less sure, for a rearranged joined cell)", "in the same DFT with ZrMo₂ ending in Zr, Mo₃ at 1.6 Å, which ranks 0.46 J/m² behind: electron barrier 0.83 eV, hole barrier 0.15 eV, dipole −1.61 eV and work of separation 2.41 J/m², with a bare work function of 2.97 eV for ZrMo₂ and Mo–Se nearest across (its joined cell's furthest atom, of Se, moved 1.93 Å; less sure, for charge in r²SCAN's own bands and a rearranged joined cell)"], "bonding": "shortest distance across 2.51 Å (Mo–Se, the film's atom first); contacts within 1.17 times their covalent radii and 0.7 Å of both atoms' shortest: Mo–Se 15.8 per nm² at 2.51–2.67 Å, Mo–Sn 27.7 per nm² at 2.81–3.13 Å, Zr–Sn 4.0 per nm² at 2.99–3.09 Å", "structure": {"cell_A": [[0.0, 9.216, 0.0], [-8.224, -4.608, 0.0], [0.0, 0.0, 48.0]], "symbols": "Sn Se Se Sn Sn Se Se Sn Sn Se Se Sn Sn Se Se Sn Sn Se Se Sn Sn Se Se Sn Sn Se Se Sn Sn Se Se Sn Sn Se Se Sn Sn Se Se Sn Sn Se Se Sn Sn Se Se Sn Sn Se Se Sn Sn Se Se Sn Sn Se Se Sn Sn Se Se Sn Zr Mo Zr Mo Mo Mo Zr Mo Zr Mo Mo Mo Zr Mo Zr Mo Mo Mo Zr Mo Zr Mo Mo Mo Zr Mo Zr Mo Mo Mo Zr Mo Zr Mo Mo Mo Zr Mo Zr Mo Mo Mo Zr Mo Zr Mo Mo Mo Zr Mo Zr Mo Mo Mo", "substrate_atoms": 64, "positions_from_the_learned_potential_A": [[-1.04, 4.13, 7.2], [-3.1, 2.27, 7.5], [-1.05, 4.58, 9.9], [-3.1, 1.81, 10.2], [-1.03, 2.87, 12.96], [-3.08, 0.09, 13.29], [-1.03, 2.39, 15.68], [-3.08, 0.56, 16.02], [-1.03, 4.04, 18.7], [-3.08, 2.22, 19.04], [-1.03, 4.52, 21.43], [-3.08, 1.74, 21.76], [-1.01, 3.24, 24.2], [-3.02, 0.29, 24.71], [-7.32, -2.8, 27.7], [-1.63, 0.35, 28.27], [-1.04, -0.48, 7.2], [-3.1, 6.88, 7.5], [-1.05, -0.03, 9.9], [-3.1, 6.42, 10.2], [-1.03, 7.48, 12.96], [-3.08, 4.7, 13.29], [-1.03, 7.0, 15.68], [-3.08, 5.17, 16.02], [-1.03, -0.56, 18.7], [-3.08, 6.82, 19.04], [-1.03, -0.09, 21.43], [-3.08, 6.35, 21.76], [-1.02, 7.8, 24.11], [-3.15, 4.93, 24.67], [-1.52, 6.54, 27.61], [-1.67, 3.28, 27.16], [-5.16, -0.48, 7.2], [-7.21, -2.34, 7.5], [-5.16, -0.03, 9.9], [-7.21, -2.8, 10.2], [-5.14, -1.74, 12.96], [-7.2, 4.7, 13.29], [-5.14, -2.22, 15.68], [-7.2, 5.17, 16.02], [-5.14, -0.56, 18.7], [-7.2, -2.39, 19.04], [-5.14, -0.09, 21.43], [-7.2, -2.87, 21.76], [-5.12, -1.31, 24.14], [-7.2, 4.77, 24.8], [-4.49, -1.26, 27.58], [-4.52, 4.9, 28.22], [-5.16, 4.13, 7.2], [-7.21, 2.27, 7.5], [-5.16, 4.58, 9.9], [-7.21, 1.81, 10.2], [-5.14, 2.87, 12.96], [-7.2, 0.09, 13.29], [-5.14, 2.39, 15.68], [-7.2, 0.56, 16.02], [-5.14, 4.04, 18.7], [-7.2, 2.22, 19.04], [-5.14, 4.52, 21.43], [-7.2, 1.74, 21.76], [-5.16, 3.21, 24.09], [-7.18, 0.32, 24.83], [-4.58, 2.06, 27.61], [-7.26, 0.42, 28.34], [-4.48, 5.01, 40.8], [-4.48, -1.13, 40.33], [-1.73, 6.51, 39.88], [-5.84, 4.2, 38.3], [-4.47, 6.49, 38.28], [-3.1, 4.2, 38.3], [-1.73, 6.49, 36.67], [-4.47, 4.95, 36.15], [-4.47, -1.2, 35.61], [-3.1, 5.73, 33.97], [-1.73, 8.03, 33.98], [-5.83, 5.73, 33.97], [-4.46, -1.18, 32.33], [-1.72, 6.5, 31.81], [-4.46, 4.95, 31.29], [-0.3, 7.32, 29.71], [-1.78, 4.91, 29.61], [-3.1, 7.25, 29.56], [-7.22, 0.4, 40.8], [-7.23, 3.48, 40.33], [-4.47, 1.9, 39.88], [-0.35, 4.2, 38.3], [-7.21, 1.88, 38.28], [-5.84, -0.41, 38.3], [-4.47, 1.88, 36.67], [-7.21, 0.34, 36.15], [-7.21, 3.41, 35.61], [-5.83, 1.11, 33.98], [-4.47, 3.42, 33.98], [-0.36, 5.72, 33.98], [-7.21, 3.43, 32.41], [-4.46, 1.9, 31.82], [-7.2, 0.38, 31.34], [-3.04, 2.62, 29.63], [-4.45, 0.33, 29.57], [-5.91, 2.67, 29.71], [-1.73, 0.4, 40.8], [-1.74, 3.48, 40.33], [-7.21, -2.7, 39.88], [-3.1, -0.41, 38.3], [-1.73, 1.88, 38.28], [-0.36, 8.8, 38.3], [-7.21, -2.73, 36.67], [-1.73, 0.34, 36.15], [-1.73, 3.41, 35.61], [-0.36, 1.12, 33.98], [-7.21, -1.19, 33.98], [-3.1, 1.11, 33.97], [-1.73, 3.44, 32.38], [-7.21, -2.72, 31.84], [-1.72, 0.34, 31.3], [-5.83, -1.91, 29.62], [-7.18, 4.89, 29.72], [-0.35, 2.72, 29.75]], "relaxed_positions_A": [[-1.04, 4.13, 7.2], [-3.1, 2.27, 7.5], [-1.05, 4.58, 9.9], [-3.1, 1.81, 10.2], [-1.03, 2.87, 12.96], [-3.08, 0.09, 13.29], [-1.03, 2.39, 15.68], [-3.08, 0.56, 16.02], [-1.03, 4.04, 18.7], [-3.08, 2.22, 19.04], [-1.03, 4.52, 21.43], [-3.08, 1.74, 21.76], [-1.0, 3.34, 24.44], [-2.98, 0.29, 24.7], [-7.3, -2.88, 27.65], [-1.58, 0.3, 28.24], [-1.04, -0.48, 7.2], [-3.1, 6.88, 7.5], [-1.05, -0.03, 9.9], [-3.1, 6.42, 10.2], [-1.03, 7.48, 12.96], [-3.08, 4.7, 13.29], [-1.03, 7.0, 15.68], [-3.08, 5.17, 16.02], [-1.03, -0.56, 18.7], [-3.08, 6.82, 19.04], [-1.03, -0.09, 21.43], [-3.08, 6.35, 21.76], [-1.02, 7.8, 24.09], [-3.17, 5.04, 24.61], [-1.48, 6.61, 27.55], [-1.75, 3.18, 27.21], [-5.16, -0.48, 7.2], [-7.21, -2.34, 7.5], [-5.16, -0.03, 9.9], [-7.21, -2.8, 10.2], [-5.14, -1.74, 12.96], [-7.2, 4.7, 13.29], [-5.14, -2.22, 15.68], [-7.2, 5.17, 16.02], [-5.14, -0.56, 18.7], [-7.2, -2.39, 19.04], [-5.14, -0.09, 21.43], [-7.2, -2.87, 21.76], [-5.11, -1.32, 24.52], [-7.22, 4.81, 24.68], [-4.49, -1.44, 27.55], [-4.5, 4.86, 28.19], [-5.16, 4.13, 7.2], [-7.21, 2.27, 7.5], [-5.16, 4.58, 9.9], [-7.21, 1.81, 10.2], [-5.14, 2.87, 12.96], [-7.2, 0.09, 13.29], [-5.14, 2.39, 15.68], [-7.2, 0.56, 16.02], [-5.14, 4.04, 18.7], [-7.2, 2.22, 19.04], [-5.14, 4.52, 21.43], [-7.2, 1.74, 21.76], [-5.15, 3.27, 24.1], [-7.16, 0.32, 25.54], [-4.53, 2.0, 27.51], [-7.22, 0.39, 28.38], [-4.44, 5.04, 40.82], [-4.45, -1.1, 40.34], [-1.69, 6.54, 39.89], [-5.8, 4.22, 38.31], [-4.43, 6.52, 38.3], [-3.06, 4.22, 38.31], [-1.69, 6.52, 36.69], [-4.43, 4.97, 36.17], [-4.43, -1.17, 35.62], [-3.07, 5.73, 33.96], [-1.69, 8.04, 33.98], [-5.79, 5.74, 33.98], [-4.43, -1.18, 32.32], [-1.7, 6.49, 31.77], [-4.43, 4.95, 31.27], [-0.23, 7.26, 29.64], [-1.73, 4.89, 29.53], [-3.07, 7.24, 29.58], [-7.18, 0.43, 40.82], [-7.19, 3.5, 40.34], [-4.43, 1.93, 39.89], [-0.32, 4.22, 38.31], [-7.17, 1.91, 38.3], [-5.8, -0.39, 38.31], [-4.43, 1.91, 36.69], [-7.17, 0.36, 36.17], [-7.18, 3.44, 35.62], [-5.8, 1.12, 33.98], [-4.43, 3.43, 33.98], [-0.32, 5.73, 33.97], [-7.17, 3.43, 32.37], [-4.43, 1.87, 31.79], [-7.16, 0.36, 31.36], [-3.04, 2.61, 29.64], [-4.41, 0.3, 29.53], [-5.85, 2.63, 29.61], [-1.7, 0.43, 40.82], [-1.7, 3.5, 40.34], [-7.18, -2.68, 39.89], [-3.06, -0.39, 38.31], [-1.69, 1.91, 38.3], [-0.32, 8.83, 38.31], [-7.17, -2.7, 36.69], [-1.69, 0.36, 36.17], [-1.69, 3.44, 35.62], [-0.33, 1.12, 33.98], [-7.17, -1.17, 33.99], [-3.05, 1.12, 33.98], [-1.7, 3.43, 32.34], [-7.17, -2.74, 31.82], [-1.69, 0.33, 31.3], [-5.83, -1.92, 29.65], [-7.15, 4.86, 29.67], [-0.34, 2.68, 29.69]], "largest_force_eV_per_A": 0.064}, "notes_on_the_results": {"warnings": ["The Fermi level has reached r²SCAN's own conduction band, whose carriers hold it back, so the barriers are less sure. The edges are read just behind the relaxed atoms.", "The joined cell has rearranged, moving an atom of Sn in SnSe by 2.8 Å, and another search could end elsewhere."]}, "run_times": ["structure search with the learned potential PET-MAD and D3 (118 atoms): 335 s on 16 vCPUs (AMD EPYC).", "r²SCAN+rVV10 potentials and edges of a bulk crystal in our DFT code (8 atoms): 18 s on 16 vCPUs (AMD EPYC).", "HSE06 band edges of a bulk crystal in our DFT code (8 atoms): 15 s on 16 vCPUs (AMD EPYC).", "r²SCAN+rVV10 relaxation of a slab in our DFT code, 7 runs (54 to 118 atoms): 37 to 1,070 s each on 16 vCPUs (AMD EPYC, Intel Xeon).", "r²SCAN+rVV10 single point of a slab in our DFT code, 7 runs (54 to 118 atoms): 59 to 490 s each on 16 vCPUs (Intel Xeon)."]}